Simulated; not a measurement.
{"formula": "Rb3AgS2", "space_group": "R-3c", "property": "band gap", "method": {"name": "HSE06, without phonons or spin–orbit coupling, but for the values that name the coupling", "program": "dft", "known_error": "In our tests on 80 compounds of Cu or Ag, HSE06 missed the measured gap by 0.35 eV on average, and was usually too narrow."}, "values": {"band_gap_eV": 3.18, "gap_type": "direct", "valence_top_at": "Γ", "conduction_bottom_at": "Γ", "least_direct_gap_eV": 3.18, "band_gap_with_spin_orbit_eV": 3.15}, "structure": {"cell": {"a": 8.912, "c": 18.302}, "sites": [["Rb", "18e", 0.2776, 0, 0.25], ["Ag", "6b", 0, 0, 0], ["S", "12c", 0, 0, 0.1277]], "relaxed_in": "r²SCAN+rVV10", "starting_structure": "a guess, made by putting other elements into another crystal's structure, and relaxing or resizing it with learned potentials"}, "ground_state": {"method": "r²SCAN+rVV10", "program": "dft", "energy_above_hull_meV_per_atom": 0, "band_gap_eV": 2.51, "magnetic_order": "none"}, "notes_on_the_results": {"notes": ["The gap with spin–orbit coupling is HSE06's, less the 0.03 eV that the coupling takes from the gap in r²SCAN on this structure."]}, "run_times": {"this_property": ["HSE06 single point with band energies (12 atoms, 3×3×3 k-mesh, bands at 3 k-points): 23 s on 16 vCPUs (AMD EPYC).", "r²SCAN single point, 2 runs (12 atoms): 7 s (3×3×3 k-mesh) and 15 s (98 k-points) on 4 vCPUs (AMD EPYC).", "r²SCAN single point with band energies, 2 runs (12 atoms, 3×3×3 k-mesh): 7 s (bands at 3 k-points) and 16 s (bands at 42 k-points) on 4 vCPUs (AMD EPYC).", "r²SCAN+SOC single point with band energies (12 atoms, 3×3×3 k-mesh, with a search for the band edges over many further k-points): 7 s on 16 vCPUs (AMD EPYC).", "Together these used 11 vCPU-minutes.", "Of these, the runs added for a study of the band edges with spin–orbit coupling (methods run: r²SCAN, r²SCAN+SOC) used 4.9 vCPU-minutes.", "A calculation may also rest on runs that weren't added for it."]}}